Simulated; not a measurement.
{"solid": "ScB12", "about": "A crystal that was tested as a rival to conductors in their atomic layer deposition. It may be unstable, or no solid at these temperatures. It was relaxed from a database's structure, with no shaking. No other forms were searched, so this needn't be the lowest or the usual one.", "method": "Plane-wave PAW DFT, with no Hubbard U or spin–orbit coupling. rev-vdW-DF2 made the structures, and the other functionals are single points on those. Each energy had a search for lower electronic states, and is extrapolated to no smearing. optB88-vdW is close kin to rev-vdW-DF2, so their agreement shows little, and RPBE has no dispersion, which leaves layered and molecular crystals strained or unbound. Every functional's thermal terms come from rev-vdW-DF2's harmonic phonons (by phonopy), at a fixed volume, with no electronic, magnetic or configurational entropy. Melting, sublimation and other changes of phase are ignored.", "lab_check": "This sort of solid hasn't been checked against measurements here.", "formation_in_eV_an_atom": {"from": "solid Sc and α-boron", "static_energy": {"rev-vdW-DF2": -0.228, "r²SCAN+rVV10": -0.232, "optB88-vdW": -0.236, "RPBE": -0.208}, "agreement_on_that": "The methods agree on the sign, and range over 0.03 eV an atom, or 12% of their mean.", "enthalpy_at_298_K": {"rev-vdW-DF2": -0.231, "r²SCAN+rVV10": -0.235, "optB88-vdW": -0.239, "RPBE": -0.211}, "free_energy_at_200_°C": {"rev-vdW-DF2": -0.241, "r²SCAN+rVV10": -0.245, "optB88-vdW": -0.248, "RPBE": -0.22}, "free_energy_at_300_°C": {"rev-vdW-DF2": -0.243, "r²SCAN+rVV10": -0.247, "optB88-vdW": -0.25, "RPBE": -0.222}, "free_energy_at_400_°C": {"rev-vdW-DF2": -0.245, "r²SCAN+rVV10": -0.249, "optB88-vdW": -0.252, "RPBE": -0.225}}, "in_rev-vdW-DF2": {"space_group": "Fm-3m (225)", "volume_in_Å³_an_atom": 7.78, "shortest_distances_in_Å": {"B–B": 1.685, "B–Sc": 2.747}, "structure": {"cell": {"a_Å": 5.23, "b_Å": 5.23, "c_Å": 5.23, "alpha": 60.0, "beta": 60.0, "gamma": 60.0}, "fractional_positions": "Sc 0.0000 0.0000 0.0000; B 0.8389 0.1611 0.5000; B 0.1611 0.8389 0.5000; B 0.5000 0.8389 0.1611; B 0.1611 0.5000 0.5000; B 0.5000 0.5000 0.8389; B 0.5000 0.5000 0.1611; B 0.5000 0.8389 0.5000; B 0.1611 0.5000 0.8389; B 0.8389 0.5000 0.5000; B 0.5000 0.1611 0.5000; B 0.8389 0.5000 0.1611; B 0.5000 0.1611 0.8389"}, "phonons": {"atoms_in_the_supercell": 78, "highest_in_cm⁻¹_with_no_LO–TO_splitting": 1096, "zero_point_energy_in_eV_an_atom": 0.116, "entropy_at_298_K_in_J/K_a_mole_of_formula_units": 123.9}}, "doubts": ["Some of these results are doubtful; see the notes after them."], "notes_on_the_results": {"doubts": ["r²SCAN+rVV10's value counts from a magnetic state of Sc, which has no moment in rev-vdW-DF2."]}, "run_times": ["rev-vdW-DF2 relaxation of a crystal (13 atoms): 7 s on 16 vCPUs (AMD EPYC).", "rev-vdW-DF2 single point, with a search for lower electronic states (13 atoms): 9 s on 16 vCPUs (AMD EPYC).", "r²SCAN+rVV10 single point, with a search for lower electronic states (13 atoms): 8 s on 16 vCPUs (AMD EPYC).", "optB88-vdW single point, with a search for lower electronic states (13 atoms): 7 s on 16 vCPUs (AMD EPYC).", "RPBE single point, with a search for lower electronic states (13 atoms): 6 s on 16 vCPUs (AMD EPYC).", "rev-vdW-DF2 forces for phonopy's finite displacements, in the DFT code (78 atoms): 128 s on 16 vCPUs (AMD EPYC)."]}